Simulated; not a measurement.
{"series": "Adsorption of the hydrides of Si, P, S and Cl on bare α-quartz SiO₂(0001), closed by siloxane bridges", "what_changes": "the element", "about": "These values are gathered from the members' own records, and the series may have further members that aren't given here. A pair of members is compared in the methods that have both. The methods disagree on it if two put it in opposite orders, each by more than any stated margin, and it's otherwise too close to tell if one is within that margin. Signs are counted likewise. A percentage is null where the mean size is within the margin. Agreement between methods doesn't show that they're right.", "quantities": [{"quantity": "adsorption energy, in eV", "methods_and_checks": ["Plane-wave PAW DFT, with one adsorbate in a periodic slab's cell. A learned potential proposed the poses, r²SCAN+rVV10 relaxed the best, and the other functionals took its lowest structure, which they relaxed again on metals and left as it was elsewhere, so another form may be lower in them. Each value is for the lowest structure found in which the adsorbate stays whole, counted from the clean slab and the free adsorbate, and is negative for binding. A member that reacted in every start, or in effect in its lowest structure, is missing. Reactions weren't searched for and no barrier was calculated, so a member with no remark on a lower product may be only metastable too. Members can also differ in their cell, as each one's coverage shows, and unlike surfaces in their slab's thickness and in how fully they're ended."], "members": [{"member": "SiH4", "note": "0.7 per nm²; no bond to the surface; its class is unchecked against measurements", "r²SCAN+rVV10": -0.17, "rev-vdW-DF2": -0.17, "RPBE-D3": -0.19, "HSE06-D3": -0.24, "ωB97M-V": -0.2}, {"member": "PH3", "note": "0.7 per nm²; no bond to the surface; its class is unchecked against measurements", "r²SCAN+rVV10": -0.16, "rev-vdW-DF2": -0.16, "RPBE-D3": -0.19, "HSE06-D3": -0.23, "ωB97M-V": -0.18}, {"member": "H2S", "note": "0.7 per nm²; no bond to the surface; its class is unchecked against measurements", "r²SCAN+rVV10": -0.18, "rev-vdW-DF2": -0.17, "RPBE-D3": -0.21, "HSE06-D3": -0.23, "ωB97M-V": -0.19}, {"member": "HCl", "note": "0.7 per nm²; hydrogen-bonded; its class is unchecked against measurements", "r²SCAN+rVV10": -0.21, "rev-vdW-DF2": -0.19, "RPBE-D3": -0.24, "HSE06-D3": -0.24, "ωB97M-V": -0.21}], "agreement": {"margin": 0.05, "all methods": {"on_each_member's_sign": {"agree": 4, "disagree": 0}, "on_each_pair's_order": {"agree": 0, "disagree": 0, "too_close_to_tell": 6}}, "rev-vdW-DF2 against r²SCAN+rVV10": {"on_each_member's_sign": {"agree": 4, "disagree": 0}, "on_each_pair's_order": {"agree": 0, "disagree": 0, "too_close_to_tell": 6}, "mean_difference": 0.0075, "mean_absolute_difference_as_percent_of_the_mean_size": 4.2, "mean_absolute_difference_in_changes_between_members_as_percent_of_their_mean_size": null}, "RPBE-D3 against r²SCAN+rVV10": {"on_each_member's_sign": {"agree": 4, "disagree": 0}, "on_each_pair's_order": {"agree": 0, "disagree": 0, "too_close_to_tell": 6}, "mean_difference": -0.0275, "mean_absolute_difference_as_percent_of_the_mean_size": 15.3, "mean_absolute_difference_in_changes_between_members_as_percent_of_their_mean_size": null}, "HSE06-D3 against r²SCAN+rVV10": {"on_each_member's_sign": {"agree": 4, "disagree": 0}, "on_each_pair's_order": {"agree": 0, "disagree": 0, "too_close_to_tell": 6}, "mean_difference": -0.055, "mean_absolute_difference_as_percent_of_the_mean_size": 30.6, "mean_absolute_difference_in_changes_between_members_as_percent_of_their_mean_size": null}, "ωB97M-V against r²SCAN+rVV10": {"on_each_member's_sign": {"agree": 4, "disagree": 0}, "on_each_pair's_order": {"agree": 0, "disagree": 0, "too_close_to_tell": 6}, "mean_difference": -0.015, "mean_absolute_difference_as_percent_of_the_mean_size": 8.3, "mean_absolute_difference_in_changes_between_members_as_percent_of_their_mean_size": null}}}]}